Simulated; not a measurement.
{"series": "Adsorption of C6H6 on bare oxides", "what_changes": "the oxide", "about": "These values are gathered from the members' own records, and the series may have further members that aren't given here. A pair of members is compared in the methods that have both. The methods disagree on it if two put it in opposite orders, each by more than any stated margin, and it's otherwise too close to tell if one is within that margin. Signs are counted likewise. A percentage is null where the mean size is within the margin. Agreement between methods doesn't show that they're right.", "quantities": [{"quantity": "adsorption energy, in eV", "methods_and_checks": ["Plane-wave PAW DFT, with one adsorbate in a periodic slab's cell. A learned potential proposed the poses, r²SCAN+rVV10 relaxed the best, and the other functionals took its lowest structure, which they relaxed again on metals and left as it was elsewhere, so another form may be lower in them. Each value is for the lowest structure found in which the adsorbate stays whole, counted from the clean slab and the free adsorbate, and is negative for binding. A member that reacted in every start, or in effect in its lowest structure, is missing. Reactions weren't searched for and no barrier was calculated, so a member with no remark on a lower product may be only metastable too. Members can also differ in their cell, as each one's coverage shows, and unlike surfaces in their slab's thickness and in how fully they're ended."], "members": [{"member": "bare α-Al₂O₃(0001)", "note": "0.7 per nm²; C bonded to the surface's Al at 2.28 Å", "r²SCAN+rVV10": -1.01, "rev-vdW-DF2": -0.87, "RPBE-D3": -0.91, "HSE06-D3": -1.15, "ωB97M-V": -1.05}, {"member": "bare anatase TiO₂(101)", "note": "0.9 per nm²; C partly bonded to the surface's Ti at 3.03 Å", "r²SCAN+rVV10": -0.61, "rev-vdW-DF2": -0.49, "RPBE-D3": -0.61, "HSE06-D3": -0.74, "ωB97M-V": -0.65}, {"member": "bare Cu₂O(111)", "note": "0.8 per nm²; C bonded to the surface's Cu at 2.12 Å; counted from another form of the clean slab, 0.12 eV below its first in r²SCAN+rVV10", "r²SCAN+rVV10": -1.22, "rev-vdW-DF2": -0.94, "RPBE-D3": -1.18, "HSE06-D3": -1.26, "ωB97M-V": -1.21}, {"member": "bare monoclinic ZrO₂(-111)", "note": "0.8 per nm²; C partly bonded to the surface's Zr at 3.03 Å", "r²SCAN+rVV10": -0.9, "rev-vdW-DF2": -0.72, "RPBE-D3": -0.77, "HSE06-D3": -1.05, "ωB97M-V": -1.0}, {"member": "bare α-MoO₃(010)", "note": "0.8 per nm²; no bond to the surface", "r²SCAN+rVV10": -0.31, "rev-vdW-DF2": -0.27, "RPBE-D3": -0.32, "HSE06-D3": -0.36, "ωB97M-V": -0.3}, {"member": "bare monoclinic HfO₂(-111)", "note": "0.8 per nm²; C partly bonded to the surface's Hf at 3.01 Å", "r²SCAN+rVV10": -0.93, "rev-vdW-DF2": -0.73, "RPBE-D3": -0.77, "HSE06-D3": -1.04, "ωB97M-V": -1.02}, {"member": "bare monoclinic WO₃(001)", "note": "0.9 per nm²; no bond to the surface", "r²SCAN+rVV10": -0.6, "rev-vdW-DF2": -0.45, "RPBE-D3": -0.62, "HSE06-D3": -0.69, "ωB97M-V": -0.63}], "agreement": {"margin": 0.05, "all methods": {"on_each_member's_sign": {"agree": 7, "disagree": 0}, "on_each_pair's_order": {"agree": 17, "disagree": 0, "too_close_to_tell": 4}}, "rev-vdW-DF2 against r²SCAN+rVV10": {"on_each_member's_sign": {"agree": 7, "disagree": 0}, "on_each_pair's_order": {"agree": 19, "disagree": 0, "too_close_to_tell": 2}, "mean_difference": 0.159, "mean_absolute_difference_as_percent_of_the_mean_size": 19.9, "mean_absolute_difference_in_changes_between_members_as_percent_of_their_mean_size": 23.8}, "RPBE-D3 against r²SCAN+rVV10": {"on_each_member's_sign": {"agree": 7, "disagree": 0}, "on_each_pair's_order": {"agree": 19, "disagree": 0, "too_close_to_tell": 2}, "mean_difference": 0.0571, "mean_absolute_difference_as_percent_of_the_mean_size": 8.2, "mean_absolute_difference_in_changes_between_members_as_percent_of_their_mean_size": 23.8}, "HSE06-D3 against r²SCAN+rVV10": {"on_each_member's_sign": {"agree": 7, "disagree": 0}, "on_each_pair's_order": {"agree": 19, "disagree": 0, "too_close_to_tell": 2}, "mean_difference": -0.101, "mean_absolute_difference_as_percent_of_the_mean_size": 12.7, "mean_absolute_difference_in_changes_between_members_as_percent_of_their_mean_size": 14.2}, "ωB97M-V against r²SCAN+rVV10": {"on_each_member's_sign": {"agree": 7, "disagree": 0}, "on_each_pair's_order": {"agree": 17, "disagree": 0, "too_close_to_tell": 4}, "mean_difference": -0.04, "mean_absolute_difference_as_percent_of_the_mean_size": 5.7, "mean_absolute_difference_in_changes_between_members_as_percent_of_their_mean_size": 14.0}}}]}